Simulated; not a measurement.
{"material": "P6/mmm NbAu₂(11-20) on P2₁3 ZrOS(110)", "family": "metals on semiconductors and insulators", "design": {"substrate": "ZrOS", "film": "NbAu2", "fit": 1}, "method": "One abrupt interface between two stoichiometric slabs in vacuum, at 0 K, with the film strained to the substrate. Indices are on the axes of each space group's standard setting. Each crystal was relaxed beforehand in r²SCAN+rVV10 in VASP. The learned potential PET-MAD ranked its faces and endings, and with D3 chose the arrangement, and but for magnetic metals and some other magnets set the film's thinning and inner displacements and each slab's far face, which DFT holds as they are. r²SCAN+rVV10 in our DFT code (PAW, 480 eV, dipole correction) relaxed up to 6 Å on each side of the interface, and the same atoms of each slab alone, for up to three pairs of endings. The values are those of the pair with the highest work of separation less the cost of its two cuts, which is the potential's less what the bare slabs gain in DFT. Band edges are those of the unstrained bulk crystals in HSE06, plus any spin–orbit shift from r²SCAN in VASP, lined up by the atoms' potentials in each slab's middle, and followed to the interface along any field there.", "check_against_measurements": {"summary": "The barriers were compared with published measurements on 249 pairs, whatever face was measured and with a pair's two barriers related by its measured gap, and were 0.45 eV off for electrons and 0.53 for holes (root mean square), with the largest misses on wide gaps. Their differences between two substrates under one metal beat predicting none, though for electrons only narrowly without the gaps of over 5 eV, but those between two metals on one substrate didn't: they were 0.44 eV off against 0.38, though 70% of those measured at 0.2 eV or more had the right sign. The works were compared with those of 62 pairs, mostly from liquid drops on ceramics or glass and then raised by 28% (the median by which the solid metals' calculated surface energies exceed their liquids' measured surface tensions), and were 0.76 J/m² too high on average, most of all on nitrides, SiC and diamond, and their differences were worse than predicting none (1.04 against 0.54 J/m²). The dipole is unchecked. Where two metals' barriers were calculated to differ by 0.65 eV or more, the measured difference was typically a third of that, so a ranking of metals is the calculation's, and may not hold in real contacts. The 25 electron barriers that were calculated at 0.6 eV or less, with 1.5 eV or more for holes, were 0.5 eV too low on average. About a fifth of the library was added after this comparison: most of its magnets, ordered alloys and semimetals, every crystal of over 24 atoms, and those with Pr, Nd or a noble gas. Eleven electron barriers with those metals, seven of them Cr's, were then 0.77 eV off, or 0.43 without Cr on BN, which was 2.2 eV too low. Three more were stopped unfinished.", "properties": {"electron barrier": {"bar": "missed, with an error in a change of substrate of 0.63 eV, against a bar of 0.40 and 1.31 for predicting no change", "least_change_taken_as_resolved": "0.65 eV"}, "hole barrier": {"bar": "missed, with an error in a change of substrate of 0.80 eV, against a bar of 0.40 and 1.71 for predicting no change", "least_change_taken_as_resolved": "0.8 eV"}}, "failed": {"a barrier's change between two metals on one substrate": "an error of 0.44 eV, against a bar of 0.40 and 0.38 for predicting no change", "work of separation": "an error in a change of 1.04 J/m², against a bar of 0.45 and 0.54 for predicting no change"}}, "known_limit": "Against measurements of liquid metals on crystals with a gap, this method's works of separation did worse than predicting no change. They are those of ideal, clean faces, and can be many times the measured ones, above all on diamond, SiC and nitrides.", "warnings": ["Nothing tests how far the two crystals would react in time, or whether this interface could be grown. Other faces, endings or oxygen contents can give very different values."], "substrate": {"formula": "ZrOS", "space_group": "P2_13", "lattice_lengths_A": [5.708, 5.708, 5.708], "face": "(110)", "cells_in_the_ending": 1, "outer_planes_before_relaxing": "S, ZrOS at 0.7 Å, ZrO at 1.3 Å, ZrO at 2.0 Å", "on_the_relaxed_bare_face": "each element's outermost atom lies at a depth of 0.0 Å for S, 0.8 Å for O and 1.0 Å for Zr", "hse06_gap_eV": 3.48, "r2scan_rvv10_gap_without_spin_orbit_coupling_eV": 2.82, "spin_orbit_coupling_included": true, "bare_ionisation_energy_eV": 7.02, "bare_electron_affinity_eV": 3.53}, "film": {"formula": "NbAu2", "space_group": "P6/mmm", "lattice_lengths_A": [4.65, 4.65, 2.733], "face": "(11-20)", "cells_in_the_ending": 1, "outer_planes_before_relaxing": "NbAu₂, NbAu₂ at 2.3 Å", "on_the_relaxed_bare_face": "each element's outermost atom lies at a depth of 0.0 Å for Au and 0.4 Å for Nb", "note": "The lattice lengths are the unstrained crystal's, and the bare levels the strained film's.", "bare_work_function_eV": 5.04}, "fit": "2 cells of NbAu₂(11-20) on 1 of ZrOS(110), with [0001] along [001], in 46.1 Å² and 90 atoms; the film is strained by +4.4% and +0.2% in the plane and −1.2% along its normal", "values": {"electron_barrier_eV": 0.92, "hole_barrier_eV": 2.56, "work_of_separation_J_per_m2": 1.96, "shortest_distance_across_A": 2.09, "interface_dipole_eV": 0.59}, "standard_errors": {}, "definitions": {"electron_barrier_eV": "The substrate's conduction edge less the Fermi level.", "hole_barrier_eV": "The Fermi level less the substrate's valence edge.", "work_of_separation_J_per_m2": "The energy to part the interface into two relaxed slabs, with the film still strained.", "shortest_distance_across_A": "The shortest distance between an atom of the substrate and one of the film.", "interface_dipole_eV": "How far joining raises the film's levels against the substrate's, from where a common vacuum level puts them."}, "search": ["the learned potential PET-MAD, with D3's dispersion, relaxed 32 placings, and has a work of separation of 2.16 J/m² for this one", "ZrOS ends, before relaxing and in one cell of its face, in S, ZrOS at 0.7 Å, ZrO at 1.3 Å, ZrO at 2.0 Å", "NbAu₂ ends, before relaxing and in one cell of its face, in NbAu₂, NbAu₂ at 2.3 Å"], "other_endings": [], "bonding": "shortest distance across 2.09 Å (Nb–O, the film's atom first); contacts within 1.17 times their covalent radii and 0.7 Å of both atoms' shortest: Nb–O 2.2 per nm² at 2.09 Å, Nb–S 2.2 per nm² at 2.41 Å, Au–S 4.3 per nm² at 2.44–2.58 Å, Au–Zr 8.7 per nm² at 2.90–3.26 Å", "structure": {"cell_A": [[5.708, 0.0, 0.0], [0.0, 8.072, 0.0], [0.0, 0.0, 44.8]], "symbols": "S Zr O S Zr O O Zr Zr O S S S Zr O S Zr O O Zr Zr O S S S Zr O S Zr O O Zr Zr O S S S Zr O S Zr O O Zr Zr O S S S Zr O S Zr O O Zr Zr O S S Nb Au Au Nb Au Au Nb Au Au Nb Au Au Nb Au Au Nb Au Au Nb Au Au Nb Au Au Nb Au Au Nb Au Au", "substrate_atoms": 60, "positions_from_the_learned_potential_A": [[5.12, 6.31, 7.18], [4.73, 0.52, 8.2], [2.35, 5.16, 7.95], [0.27, 2.59, 7.67], [3.85, 4.04, 8.51], [3.21, 1.99, 8.49], [0.64, 8.05, 9.22], [1.07, 5.97, 9.22], [1.82, 1.51, 9.93], [5.17, 4.8, 9.89], [3.31, 7.42, 9.98], [2.39, 4.02, 10.62], [5.21, 2.03, 11.23], [4.7, 4.63, 11.93], [2.31, 1.27, 11.94], [0.48, 6.72, 11.94], [3.88, 0.0, 12.51], [3.39, 6.05, 12.7], [0.54, 4.04, 13.19], [1.02, 2.02, 13.38], [1.83, 5.48, 13.96], [5.17, 0.76, 13.96], [3.33, 3.37, 13.96], [2.38, 0.0, 14.62], [5.24, 6.05, 15.3], [4.69, 0.57, 15.97], [2.31, 5.29, 15.97], [0.47, 2.69, 15.97], [3.88, 4.04, 16.55], [3.39, 2.02, 16.74], [0.54, 0.0, 17.23], [1.02, 6.05, 17.42], [1.83, 1.45, 17.99], [5.17, 4.8, 17.99], [3.33, 7.4, 17.99], [2.38, 4.04, 18.66], [5.24, 2.02, 19.34], [4.69, 4.61, 20.01], [2.31, 1.25, 20.01], [0.47, 6.72, 20.01], [3.88, 0.0, 20.58], [3.39, 6.05, 20.77], [0.54, 4.04, 21.26], [1.03, 2.03, 21.42], [1.83, 5.48, 21.99], [5.17, 0.78, 22.02], [3.33, 3.36, 22.06], [2.35, 0.02, 22.72], [5.19, 6.06, 23.36], [4.62, 0.62, 23.99], [2.27, 5.26, 24.03], [0.46, 2.72, 24.08], [3.89, 4.11, 24.61], [3.44, 2.08, 24.89], [0.37, 0.03, 25.34], [0.94, 6.09, 25.45], [1.78, 1.4, 25.93], [5.06, 4.95, 26.23], [3.21, 7.36, 25.9], [2.23, 4.01, 26.63], [4.79, 5.26, 37.29], [0.51, 7.86, 37.62], [0.51, 2.66, 37.62], [4.79, 1.22, 35.31], [0.5, 3.91, 35.19], [0.51, 6.61, 35.19], [4.79, 5.26, 32.93], [0.51, 7.96, 32.93], [0.51, 2.56, 32.93], [4.77, 1.2, 30.53], [0.48, 3.88, 30.63], [0.45, 6.58, 30.7], [4.95, 5.19, 28.23], [0.56, 7.76, 28.26], [0.51, 2.45, 28.32], [1.94, 5.26, 37.29], [3.36, 7.86, 37.62], [3.36, 2.66, 37.62], [1.93, 1.22, 35.31], [3.35, 3.91, 35.19], [3.36, 6.61, 35.19], [1.93, 5.26, 32.93], [3.36, 7.96, 32.93], [3.36, 2.56, 32.93], [1.96, 1.19, 30.6], [3.37, 3.93, 30.66], [3.35, 6.61, 30.64], [1.87, 5.26, 28.67], [3.41, 7.85, 28.27], [3.44, 2.5, 28.38]], "relaxed_positions_A": [[5.12, 6.31, 7.18], [4.73, 0.52, 8.2], [2.35, 5.16, 7.95], [0.27, 2.59, 7.67], [3.85, 4.04, 8.51], [3.21, 1.99, 8.49], [0.64, 8.05, 9.22], [1.07, 5.97, 9.22], [1.82, 1.51, 9.93], [5.17, 4.8, 9.89], [3.31, 7.42, 9.98], [2.39, 4.02, 10.62], [5.21, 2.03, 11.23], [4.7, 4.63, 11.93], [2.31, 1.27, 11.94], [0.48, 6.72, 11.94], [3.88, 0.0, 12.51], [3.39, 6.05, 12.7], [0.54, 4.04, 13.19], [1.02, 2.02, 13.38], [1.83, 5.48, 13.96], [5.17, 0.76, 13.96], [3.33, 3.37, 13.96], [2.38, 0.0, 14.62], [5.24, 6.05, 15.3], [4.69, 0.57, 15.97], [2.31, 5.29, 15.97], [0.47, 2.69, 15.97], [3.88, 4.04, 16.55], [3.39, 2.02, 16.74], [0.54, 0.0, 17.23], [1.02, 6.05, 17.42], [1.83, 1.45, 17.99], [5.17, 4.8, 17.99], [3.33, 7.4, 17.99], [2.38, 4.04, 18.66], [5.24, 2.02, 19.34], [4.69, 4.61, 20.01], [2.31, 1.25, 20.01], [0.47, 6.72, 20.01], [3.88, 0.0, 20.58], [3.39, 6.05, 20.77], [0.54, 4.04, 21.26], [1.03, 2.03, 21.45], [1.84, 5.47, 22.04], [5.17, 0.78, 22.01], [3.33, 3.37, 22.04], [2.36, 0.01, 22.7], [5.21, 6.06, 23.36], [4.63, 0.63, 24.01], [2.29, 5.27, 24.04], [0.47, 2.72, 24.07], [3.93, 4.12, 24.67], [3.43, 2.09, 24.86], [0.41, 0.04, 25.31], [0.97, 6.11, 25.48], [1.79, 1.41, 25.98], [5.11, 4.96, 26.23], [3.24, 7.39, 25.92], [2.3, 4.0, 26.63], [4.85, 5.2, 37.32], [0.57, 7.79, 37.65], [0.57, 2.6, 37.65], [4.84, 1.16, 35.34], [0.56, 3.84, 35.23], [0.57, 6.55, 35.23], [4.85, 5.2, 32.96], [0.56, 7.89, 32.96], [0.56, 2.5, 32.96], [4.79, 1.16, 30.65], [0.58, 3.83, 30.69], [0.51, 6.55, 30.71], [5.05, 5.16, 28.31], [0.66, 7.74, 28.28], [0.51, 2.4, 28.38], [2.0, 5.2, 37.32], [3.42, 7.79, 37.65], [3.42, 2.6, 37.65], [1.99, 1.16, 35.34], [3.41, 3.84, 35.23], [3.42, 6.55, 35.23], [1.99, 5.2, 32.96], [3.42, 7.89, 32.96], [3.42, 2.5, 32.96], [2.03, 1.15, 30.67], [3.46, 3.86, 30.68], [3.42, 6.55, 30.67], [1.91, 5.2, 28.69], [3.52, 7.81, 28.3], [3.42, 2.47, 28.38]], "largest_force_eV_per_A": 0.052}, "run_times": ["structure search with the learned potential PET-MAD and D3 (90 atoms): 206 s on 16 vCPUs (AMD EPYC).", "r²SCAN+rVV10 potentials and edges of a bulk crystal in our DFT code (12 atoms): 5 s on 16 vCPUs (AMD EPYC).", "HSE06 band edges of a bulk crystal in our DFT code (12 atoms): 12 s on 16 vCPUs (AMD EPYC).", "r²SCAN+rVV10 relaxation of a slab in our DFT code, 3 runs (30 to 90 atoms): 56 to 466 s each on 16 vCPUs (AMD EPYC, Intel Xeon).", "r²SCAN+rVV10 single point of a slab in our DFT code, 3 runs (30 to 90 atoms): 38 to 351 s each on 16 vCPUs (AMD EPYC, Intel Xeon)."]}